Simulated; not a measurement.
{"material": "P6₃mc CdSe(11-20) on F-43m BAs(110)", "family": "junctions of semiconductors and insulators", "design": {"substrate": "BAs", "film": "CdSe", "fit": 1}, "method": "One abrupt interface between two stoichiometric slabs in vacuum, at 0 K, with the film strained to the substrate. Indices are on the axes of each space group's standard setting. Each crystal was relaxed beforehand in r²SCAN+rVV10 in VASP. The learned potential PET-MAD ranked its faces and endings, and with D3 chose the arrangement, and but for magnetic metals and some other magnets set the film's thinning and inner displacements and each slab's far face, which DFT holds as they are. r²SCAN+rVV10 in our DFT code (PAW, 480 eV, dipole correction) relaxed up to 6 Å on each side of the interface, and the same atoms of each slab alone, for up to three pairs of endings. The values are those of the pair with the highest work of separation less the cost of its two cuts, which is the potential's less what the bare slabs gain in DFT. Band edges are those of the unstrained bulk crystals in HSE06, plus any spin–orbit shift from r²SCAN in VASP, lined up by the atoms' potentials in each slab's middle, and followed to the interface along any field there.", "check_against_measurements": {"summary": "The valence offsets were compared with published measurements on 103 pairs, whatever face was measured, and the conduction offsets on 40, many of them derived from measured gaps. They were 0.91 and 0.93 eV off (root mean square). Half of the valence offsets were within 0.38 eV, but 19 missed by over 1 eV, and the worst by 3.9 eV. Sorted afterwards, those with a face that is said to be made neutral by a partly filled plane, or with a warning of a field, did no better than predicting no change, and those with a gap of over 6 eV were about 1.2 eV off. The work and the dipole are unchecked. About a fifth of the library was added after this comparison: most of its magnets, ordered alloys and semimetals, every crystal of over 24 atoms, and those with Pr, Nd or a noble gas.", "properties": {"valence offset": {"bar": "missed, with a mean error in a change of 0.92 eV, against a bar of 0.35 and 1.76 for predicting no change", "least_change_taken_as_resolved": "0.95 eV"}, "conduction offset": {"bar": "missed, with a mean error in a change of 0.70 eV, against a bar of 0.35 and 1.42 for predicting no change", "least_change_taken_as_resolved": "0.95 eV"}}}, "known_limit": "Our DFT code often warns that a k-mesh, which is shifted off Γ, lacks the crystal's symmetry. For 107 bulk crystals with that warning, the HSE06 gaps were within 0.1 eV of VASP's. Its effect on the slabs is untested.", "warnings": ["Nothing tests how far the two crystals would react in time, or whether this interface could be grown. Other faces, endings or oxygen contents can give very different values."], "caution": "Some of these results are doubtful; see the notes after them.", "substrate": {"formula": "BAs", "space_group": "F-43m", "lattice_lengths_A": [4.78, 4.78, 4.78], "face": "(110)", "cells_in_the_ending": 1, "outer_planes_before_relaxing": "BAs, BAs at 1.7 Å", "on_the_relaxed_bare_face": "each element's outermost atom lies at a depth of 0.0 Å for As and 0.5 Å for B", "hse06_gap_eV": 1.75, "r2scan_rvv10_gap_without_spin_orbit_coupling_eV": 1.34, "spin_orbit_coupling_included": true, "bare_ionisation_energy_eV": 5.45, "bare_electron_affinity_eV": 3.69}, "film": {"formula": "CdSe", "space_group": "P6_3mc", "lattice_lengths_A": [4.328, 4.328, 7.049], "face": "(11-20)", "cells_in_the_ending": 1, "outer_planes_before_relaxing": "Cd₂Se₂, Cd₂Se₂ at 2.2 Å", "on_the_relaxed_bare_face": "each element's outermost atom lies at a depth of 0.0 Å for Se and 0.7 Å for Cd", "note": "The lattice lengths are the unstrained crystal's, and the bare levels the strained film's.", "hse06_gap_eV": 1.46, "r2scan_rvv10_gap_without_spin_orbit_coupling_eV": 1.08, "spin_orbit_coupling_included": true, "bare_ionisation_energy_eV": 6.03, "bare_electron_affinity_eV": 4.57}, "fit": "2 cells of CdSe(11-20) on 6 of BAs(110), with [0001] along [1-10], in 97.0 Å² and 256 atoms; the film is strained by −4.1% and −4.3% in the plane and +5.0% along its normal", "values": {"valence_offset_eV": -1.1, "conduction_offset_eV": -1.39, "work_of_separation_J_per_m2": 0.46, "shortest_distance_across_A": 2.06, "interface_dipole_eV": -0.51, "alignment": "staggered (type II), with the lower conduction edge in CdSe and the higher valence edge in BAs"}, "standard_errors": {"valence_offset_eV": 0.2, "conduction_offset_eV": 0.2, "interface_dipole_eV": 0.2}, "definitions": {"valence_offset_eV": "The film's valence edge less the substrate's.", "conduction_offset_eV": "The film's conduction edge less the substrate's.", "work_of_separation_J_per_m2": "The energy to part the interface into two relaxed slabs, with the film still strained.", "shortest_distance_across_A": "The shortest distance between an atom of the substrate and one of the film.", "interface_dipole_eV": "How far joining raises the film's levels against the substrate's, from where a common vacuum level puts them.", "standard_errors": "Rough allowances for tied endings, a field in a slab, charge in r²SCAN's bands or a semimetal's gap on the k-mesh. They aren't statistical, and leave out the method's own error."}, "search": ["the learned potential PET-MAD, with D3's dispersion, relaxed 32 placings, and has a work of separation of 0.58 J/m² for this one", "BAs ends, before relaxing and in one cell of its face, in BAs, BAs at 1.7 Å", "CdSe ends, before relaxing and in one cell of its face, in Cd₂Se₂, Cd₂Se₂ at 2.2 Å"], "other_endings": [], "bonding": "shortest distance across 2.06 Å (Se–B, the film's atom first); contacts within 1.17 times their covalent radii and 0.7 Å of both atoms' shortest: Se–B 3.1 per nm² at 2.06–2.14 Å, Cd–B 3.1 per nm² at 2.26–2.29 Å, Se–As 2.1 per nm² at 2.47–2.63 Å, Cd–As 3.1 per nm² at 2.60–2.82 Å", "structure": {"cell_A": [[6.761, 0.0, 0.0], [0.0, 14.341, 0.0], [0.0, 0.0, 60.48]], "symbols": "B As B As B As B As B As B As B As B As B As B As B As B As B As B As B As B As B As B As B As B As B As B As B As B As B As B As B As B As B As B As B As B As B As B As B As B As B As B As B As B As B As B As B As B As B As B As B As B As B As B As B As B As B As B As B As B As B As B As B As B As B As B As B As B As B As B As B As B As B As B As B As B As B As B As B As B As B As B As B As B As B As B As B As B As Cd Cd Se Se Cd Cd Se Se Cd Cd Se Se Cd Cd Se Se Cd Cd Se Se Cd Cd Se Se Cd Cd Se Se Cd Cd Se Se Cd Cd Se Se Cd Cd Se Se Cd Cd Se Se Cd Cd Se Se Cd Cd Se Se Cd Cd Se Se Cd Cd Se Se Cd Cd Se Se Cd Cd Se Se Cd Cd Se Se Cd Cd Se Se Cd Cd Se Se Cd Cd Se Se Cd Cd Se Se", "substrate_atoms": 168, "positions_from_the_learned_potential_A": [[1.69, 2.12, 7.31], [6.76, 1.12, 6.79], [6.76, 4.78, 8.61], [1.69, 3.61, 8.63], [1.69, 2.38, 10.33], [0.0, 1.19, 10.32], [0.0, 0.0, 12.01], [1.69, 3.59, 12.01], [1.69, 2.39, 13.7], [0.0, 1.2, 13.7], [0.0, 0.0, 15.39], [1.69, 3.59, 15.39], [1.69, 2.39, 17.08], [0.0, 1.2, 17.08], [0.0, 4.78, 18.77], [1.69, 3.59, 18.77], [1.69, 2.39, 20.46], [0.0, 1.2, 20.46], [0.0, 0.0, 22.15], [1.69, 3.59, 22.15], [1.69, 2.39, 23.84], [0.0, 1.2, 23.84], [0.01, 0.02, 25.59], [1.7, 3.55, 25.54], [1.73, 2.4, 27.29], [0.06, 1.19, 27.36], [0.13, 14.18, 28.96], [1.78, 3.72, 28.92], [1.69, 6.9, 7.31], [6.76, 5.9, 6.79], [6.76, 9.56, 8.61], [1.69, 8.39, 8.63], [1.69, 7.16, 10.33], [0.0, 5.97, 10.32], [0.0, 4.78, 12.01], [1.69, 8.37, 12.01], [1.69, 7.17, 13.7], [0.0, 5.98, 13.7], [0.0, 4.78, 15.39], [1.69, 8.37, 15.39], [1.69, 7.17, 17.08], [0.0, 5.98, 17.08], [0.0, 9.56, 18.77], [1.69, 8.37, 18.77], [1.69, 7.17, 20.46], [0.0, 5.98, 20.46], [0.0, 4.78, 22.15], [1.69, 8.37, 22.15], [1.69, 7.17, 23.84], [0.0, 5.98, 23.84], [0.01, 4.74, 25.5], [1.68, 8.4, 25.47], [1.65, 7.17, 27.09], [6.73, 6.01, 27.09], [0.17, 5.01, 28.87], [1.49, 8.38, 28.73], [1.69, 11.68, 7.31], [6.76, 10.68, 6.79], [6.76, 14.34, 8.61], [1.69, 13.17, 8.63], [1.69, 11.94, 10.33], [0.0, 10.75, 10.32], [0.0, 9.56, 12.01], [1.69, 13.15, 12.01], [1.69, 11.95, 13.7], [0.0, 10.76, 13.7], [0.0, 9.56, 15.39], [1.69, 13.15, 15.39], [1.69, 11.95, 17.08], [0.0, 10.76, 17.08], [0.0, 14.34, 18.77], [1.69, 13.15, 18.77], [1.69, 11.95, 20.46], [0.0, 10.76, 20.46], [0.0, 9.56, 22.15], [1.69, 13.15, 22.15], [1.69, 11.95, 23.84], [0.0, 10.76, 23.84], [6.75, 9.55, 25.48], [1.7, 13.15, 25.54], [1.68, 11.89, 27.17], [6.74, 10.73, 27.16], [6.59, 9.48, 28.77], [1.76, 12.91, 28.93], [5.07, 2.12, 7.31], [3.38, 1.12, 6.79], [3.38, 4.78, 8.61], [5.07, 3.61, 8.63], [5.07, 2.38, 10.33], [3.38, 1.19, 10.32], [3.38, 0.0, 12.01], [5.07, 3.59, 12.01], [5.07, 2.39, 13.7], [3.38, 1.2, 13.7], [3.38, 0.0, 15.39], [5.07, 3.59, 15.39], [5.07, 2.39, 17.08], [3.38, 1.2, 17.08], [3.38, 4.78, 18.77], [5.07, 3.59, 18.77], [5.07, 2.39, 20.46], [3.38, 1.2, 20.46], [3.38, 0.0, 22.15], [5.07, 3.59, 22.15], [5.07, 2.39, 23.84], [3.38, 1.2, 23.84], [3.39, 0.02, 25.54], [5.08, 3.57, 25.56], [5.13, 2.39, 27.34], [3.43, 1.18, 27.31], [3.43, 14.08, 28.77], [5.1, 3.88, 28.92], [5.07, 6.9, 7.31], [3.38, 5.9, 6.79], [3.38, 9.56, 8.61], [5.07, 8.39, 8.63], [5.07, 7.16, 10.33], [3.38, 5.97, 10.32], [3.38, 4.78, 12.01], [5.07, 8.37, 12.01], [5.07, 7.17, 13.7], [3.38, 5.98, 13.7], [3.38, 4.78, 15.39], [5.07, 8.37, 15.39], [5.07, 7.17, 17.08], [3.38, 5.98, 17.08], [3.38, 9.56, 18.77], [5.07, 8.37, 18.77], [5.07, 7.17, 20.46], [3.38, 5.98, 20.46], [3.38, 4.78, 22.15], [5.07, 8.37, 22.15], [5.07, 7.17, 23.84], [3.38, 5.98, 23.84], [3.37, 4.75, 25.5], [5.06, 8.38, 25.47], [5.03, 7.17, 27.09], [3.35, 6.02, 27.11], [3.4, 4.94, 28.81], [4.97, 8.23, 28.81], [5.07, 11.68, 7.31], [3.38, 10.68, 6.79], [3.38, 14.34, 8.61], [5.07, 13.17, 8.63], [5.07, 11.94, 10.33], [3.38, 10.75, 10.32], [3.38, 9.56, 12.01], [5.07, 13.15, 12.01], [5.07, 11.95, 13.7], [3.38, 10.76, 13.7], [3.38, 9.56, 15.39], [5.07, 13.15, 15.39], [5.07, 11.95, 17.08], [3.38, 10.76, 17.08], [3.38, 14.34, 18.77], [5.07, 13.15, 18.77], [5.07, 11.95, 20.46], [3.38, 10.76, 20.46], [3.38, 9.56, 22.15], [5.07, 13.15, 22.15], [5.07, 11.95, 23.84], [3.38, 10.76, 23.84], [3.38, 9.56, 25.53], [5.07, 13.15, 25.55], [5.07, 11.93, 27.22], [3.35, 10.72, 27.26], [3.31, 9.43, 28.96], [5.16, 13.01, 29.0], [2.78, 8.28, 52.99], [6.16, 9.77, 53.0], [0.44, 7.53, 53.69], [3.82, 10.52, 53.69], [3.19, 11.45, 51.33], [6.57, 6.6, 51.33], [0.55, 11.25, 51.18], [3.93, 6.8, 51.18], [3.14, 7.87, 48.91], [6.52, 10.18, 48.91], [0.53, 7.68, 49.0], [3.91, 10.37, 49.0], [3.17, 11.4, 46.69], [6.55, 6.65, 46.69], [0.55, 11.33, 46.69], [3.93, 6.73, 46.69], [3.17, 7.81, 44.42], [6.55, 10.24, 44.42], [0.55, 7.74, 44.42], [3.93, 10.31, 44.42], [3.17, 11.4, 42.15], [6.55, 6.65, 42.15], [0.55, 11.33, 42.15], [3.93, 6.73, 42.15], [3.17, 7.81, 39.88], [6.55, 10.24, 39.88], [0.55, 7.74, 39.87], [3.93, 10.31, 39.88], [3.17, 11.4, 37.6], [6.55, 6.65, 37.6], [0.55, 11.33, 37.6], [3.93, 6.73, 37.6], [3.17, 8.03, 35.45], [6.32, 10.26, 35.42], [0.55, 7.81, 35.34], [3.74, 10.54, 35.16], [2.73, 11.6, 32.64], [6.63, 6.66, 33.08], [0.22, 11.11, 32.98], [4.06, 6.96, 33.06], [3.75, 6.44, 30.51], [6.08, 10.85, 30.52], [0.74, 6.49, 30.32], [3.56, 9.85, 30.94], [2.78, 1.11, 52.99], [6.16, 2.6, 53.0], [0.44, 0.36, 53.69], [3.82, 3.35, 53.69], [3.19, 4.28, 51.33], [6.57, 13.77, 51.33], [0.55, 4.08, 51.18], [3.93, 13.97, 51.18], [3.14, 0.7, 48.91], [6.52, 3.01, 48.91], [0.53, 0.51, 49.0], [3.91, 3.2, 49.0], [3.17, 4.23, 46.69], [6.55, 13.82, 46.69], [0.55, 4.16, 46.69], [3.93, 13.9, 46.69], [3.17, 0.64, 44.42], [6.55, 3.07, 44.42], [0.55, 0.57, 44.42], [3.93, 3.14, 44.42], [3.17, 4.23, 42.15], [6.55, 13.82, 42.15], [0.55, 4.16, 42.15], [3.93, 13.9, 42.15], [3.17, 0.64, 39.88], [6.55, 3.07, 39.88], [0.55, 0.57, 39.87], [3.93, 3.14, 39.88], [3.17, 4.23, 37.6], [6.55, 13.82, 37.6], [0.55, 4.16, 37.6], [3.93, 13.9, 37.6], [3.09, 0.59, 35.38], [6.65, 2.93, 35.42], [0.5, 0.43, 35.26], [4.04, 3.04, 35.42], [3.59, 4.44, 33.3], [6.3, 13.6, 33.07], [0.95, 4.29, 33.41], [3.74, 13.94, 33.07], [3.34, 0.77, 30.77], [0.78, 3.01, 31.22], [0.51, 0.48, 30.93], [4.75, 3.06, 31.18]], "relaxed_positions_A": [[1.69, 2.12, 7.31], [6.76, 1.12, 6.79], [6.76, 4.78, 8.61], [1.69, 3.61, 8.63], [1.69, 2.38, 10.33], [0.0, 1.19, 10.32], [0.0, 0.0, 12.01], [1.69, 3.59, 12.01], [1.69, 2.39, 13.7], [0.0, 1.2, 13.7], [0.0, 0.0, 15.39], [1.69, 3.59, 15.39], [1.69, 2.39, 17.08], [0.0, 1.2, 17.08], [0.0, 4.78, 18.77], [1.69, 3.59, 18.77], [1.69, 2.39, 20.46], [0.0, 1.2, 20.46], [0.0, 0.0, 22.15], [1.69, 3.59, 22.15], [1.69, 2.39, 23.84], [0.0, 1.2, 23.84], [0.01, 0.02, 25.58], [1.7, 3.56, 25.55], [1.72, 2.43, 27.3], [0.05, 1.22, 27.34], [0.12, 14.2, 28.93], [1.75, 3.73, 28.95], [1.69, 6.9, 7.31], [6.76, 5.9, 6.79], [6.76, 9.56, 8.61], [1.69, 8.39, 8.63], [1.69, 7.16, 10.33], [0.0, 5.97, 10.32], [0.0, 4.78, 12.01], [1.69, 8.37, 12.01], [1.69, 7.17, 13.7], [0.0, 5.98, 13.7], [0.0, 4.78, 15.39], [1.69, 8.37, 15.39], [1.69, 7.17, 17.08], [0.0, 5.98, 17.08], [0.0, 9.56, 18.77], [1.69, 8.37, 18.77], [1.69, 7.17, 20.46], [0.0, 5.98, 20.46], [0.0, 4.78, 22.15], [1.69, 8.37, 22.15], [1.69, 7.17, 23.84], [0.0, 5.98, 23.84], [0.0, 4.75, 25.51], [1.68, 8.39, 25.48], [1.65, 7.18, 27.12], [6.73, 6.02, 27.12], [0.13, 5.01, 28.9], [1.51, 8.39, 28.77], [1.69, 11.68, 7.31], [6.76, 10.68, 6.79], [6.76, 14.34, 8.61], [1.69, 13.17, 8.63], [1.69, 11.94, 10.33], [0.0, 10.75, 10.32], [0.0, 9.56, 12.01], [1.69, 13.15, 12.01], [1.69, 11.95, 13.7], [0.0, 10.76, 13.7], [0.0, 9.56, 15.39], [1.69, 13.15, 15.39], [1.69, 11.95, 17.08], [0.0, 10.76, 17.08], [0.0, 14.34, 18.77], [1.69, 13.15, 18.77], [1.69, 11.95, 20.46], [0.0, 10.76, 20.46], [0.0, 9.56, 22.15], [1.69, 13.15, 22.15], [1.69, 11.95, 23.84], [0.0, 10.76, 23.84], [6.75, 9.54, 25.48], [1.7, 13.16, 25.54], [1.69, 11.85, 27.14], [6.74, 10.72, 27.16], [6.61, 9.49, 28.79], [1.76, 12.96, 28.84], [5.07, 2.12, 7.31], [3.38, 1.12, 6.79], [3.38, 4.78, 8.61], [5.07, 3.61, 8.63], [5.07, 2.38, 10.33], [3.38, 1.19, 10.32], [3.38, 0.0, 12.01], [5.07, 3.59, 12.01], [5.07, 2.39, 13.7], [3.38, 1.2, 13.7], [3.38, 0.0, 15.39], [5.07, 3.59, 15.39], [5.07, 2.39, 17.08], [3.38, 1.2, 17.08], [3.38, 4.78, 18.77], [5.07, 3.59, 18.77], [5.07, 2.39, 20.46], [3.38, 1.2, 20.46], [3.38, 0.0, 22.15], [5.07, 3.59, 22.15], [5.07, 2.39, 23.84], [3.38, 1.2, 23.84], [3.4, 0.02, 25.56], [5.07, 3.58, 25.56], [5.12, 2.42, 27.35], [3.42, 1.22, 27.33], [3.43, 14.07, 28.75], [5.08, 3.89, 28.93], [5.07, 6.9, 7.31], [3.38, 5.9, 6.79], [3.38, 9.56, 8.61], [5.07, 8.39, 8.63], [5.07, 7.16, 10.33], [3.38, 5.97, 10.32], [3.38, 4.78, 12.01], [5.07, 8.37, 12.01], [5.07, 7.17, 13.7], [3.38, 5.98, 13.7], [3.38, 4.78, 15.39], [5.07, 8.37, 15.39], [5.07, 7.17, 17.08], [3.38, 5.98, 17.08], [3.38, 9.56, 18.77], [5.07, 8.37, 18.77], [5.07, 7.17, 20.46], [3.38, 5.98, 20.46], [3.38, 4.78, 22.15], [5.07, 8.37, 22.15], [5.07, 7.17, 23.84], [3.38, 5.98, 23.84], [3.37, 4.76, 25.5], [5.06, 8.38, 25.48], [5.04, 7.18, 27.11], [3.35, 6.01, 27.13], [3.39, 4.96, 28.84], [4.99, 8.26, 28.85], [5.07, 11.68, 7.31], [3.38, 10.68, 6.79], [3.38, 14.34, 8.61], [5.07, 13.17, 8.63], [5.07, 11.94, 10.33], [3.38, 10.75, 10.32], [3.38, 9.56, 12.01], [5.07, 13.15, 12.01], [5.07, 11.95, 13.7], [3.38, 10.76, 13.7], [3.38, 9.56, 15.39], [5.07, 13.15, 15.39], [5.07, 11.95, 17.08], [3.38, 10.76, 17.08], [3.38, 14.34, 18.77], [5.07, 13.15, 18.77], [5.07, 11.95, 20.46], [3.38, 10.76, 20.46], [3.38, 9.56, 22.15], [5.07, 13.15, 22.15], [5.07, 11.95, 23.84], [3.38, 10.76, 23.84], [3.38, 9.55, 25.52], [5.07, 13.15, 25.56], [5.08, 11.9, 27.21], [3.36, 10.7, 27.24], [3.31, 9.45, 28.97], [5.16, 13.04, 28.95], [2.76, 8.3, 53.02], [6.14, 9.78, 53.03], [0.42, 7.55, 53.72], [3.8, 10.53, 53.72], [3.17, 11.46, 51.36], [6.55, 6.62, 51.36], [0.53, 11.27, 51.21], [3.91, 6.81, 51.21], [3.12, 7.89, 48.94], [6.51, 10.19, 48.94], [0.51, 7.7, 49.03], [3.89, 10.38, 49.03], [3.15, 11.41, 46.72], [6.53, 6.67, 46.72], [0.53, 11.34, 46.72], [3.91, 6.74, 46.72], [3.15, 7.83, 44.45], [6.53, 10.25, 44.45], [0.53, 7.76, 44.45], [3.91, 10.33, 44.45], [3.15, 11.41, 42.18], [6.53, 6.67, 42.18], [0.53, 11.34, 42.18], [3.91, 6.74, 42.18], [3.15, 7.83, 39.91], [6.53, 10.25, 39.91], [0.53, 7.76, 39.91], [3.91, 10.33, 39.91], [3.15, 11.41, 37.63], [6.53, 6.67, 37.63], [0.53, 11.34, 37.63], [3.91, 6.74, 37.63], [3.13, 7.99, 35.44], [6.35, 10.24, 35.44], [0.52, 7.78, 35.35], [3.75, 10.5, 35.24], [2.76, 11.57, 32.86], [6.59, 6.63, 33.06], [0.22, 11.09, 33.02], [4.03, 7.01, 33.06], [3.67, 6.46, 30.51], [6.1, 10.89, 30.52], [0.65, 6.48, 30.37], [3.56, 10.04, 30.92], [2.76, 1.13, 53.02], [6.14, 2.61, 53.03], [0.42, 0.38, 53.72], [3.8, 3.36, 53.72], [3.17, 4.29, 51.36], [6.55, 13.79, 51.36], [0.53, 4.1, 51.21], [3.91, 13.98, 51.21], [3.12, 0.71, 48.94], [6.51, 3.02, 48.94], [0.51, 0.53, 49.03], [3.89, 3.21, 49.03], [3.15, 4.24, 46.72], [6.53, 13.84, 46.72], [0.53, 4.17, 46.72], [3.91, 13.91, 46.72], [3.15, 0.66, 44.45], [6.53, 3.08, 44.45], [0.53, 0.59, 44.45], [3.91, 3.16, 44.45], [3.15, 4.24, 42.18], [6.53, 13.84, 42.18], [0.53, 4.17, 42.18], [3.91, 13.91, 42.18], [3.15, 0.66, 39.91], [6.53, 3.08, 39.91], [0.53, 0.59, 39.91], [3.91, 3.16, 39.91], [3.15, 4.24, 37.63], [6.53, 13.84, 37.63], [0.53, 4.17, 37.63], [3.91, 13.91, 37.63], [3.11, 0.67, 35.41], [6.63, 2.91, 35.45], [0.51, 0.41, 35.29], [4.03, 3.12, 35.42], [3.6, 4.45, 33.21], [6.34, 13.59, 33.08], [0.95, 4.28, 33.48], [3.77, 13.95, 33.13], [3.27, 0.73, 30.81], [0.78, 3.03, 31.26], [0.49, 0.49, 30.91], [4.74, 2.98, 31.2]], "largest_force_eV_per_A": 0.07}, "notes_on_the_results": {"warnings": ["In r²SCAN's narrower gaps the two crystals' bands overlap, so charge that passes between them may make the offsets too small.", "The joined cell has rearranged, moving an atom of Cd in CdSe by 1.5 Å, and another search could end elsewhere."]}, "run_times": ["structure search with the learned potential PET-MAD and D3 (256 atoms): 495 s on 16 vCPUs (AMD EPYC).", "r²SCAN+rVV10 potentials and edges of a bulk crystal in our DFT code, 2 runs (2 to 4 atoms): 4 to 6 s each on 16 vCPUs (AMD EPYC).", "HSE06 band edges of a bulk crystal in our DFT code, 2 runs (2 to 4 atoms): 8 to 26 s each on 16 vCPUs (Intel Xeon).", "r²SCAN+rVV10 relaxation of a slab in our DFT code, 3 runs (88 to 256 atoms): 93 to 1,071 s each on 16 vCPUs (AMD EPYC).", "r²SCAN+rVV10 single point of a slab in our DFT code, 3 runs (88 to 256 atoms): 116 to 1,177 s each on 16 vCPUs (AMD EPYC, Intel Xeon)."]}